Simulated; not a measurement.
{"material": "R-3m B(10-11) on Pnma Ca₂Ge(100)", "family": "junctions of semiconductors and insulators", "design": {"substrate": "Ca2Ge", "film": "B", "fit": 1}, "method": "One abrupt interface between two stoichiometric slabs in vacuum, at 0 K, with the film strained to the substrate. Indices are on the axes of each space group's standard setting. Each crystal was relaxed beforehand in r²SCAN+rVV10 in VASP. The learned potential PET-MAD ranked its faces and endings, and with D3 chose the arrangement, and but for magnetic metals and some other magnets set the film's thinning and inner displacements and each slab's far face, which DFT holds as they are. r²SCAN+rVV10 in our DFT code (PAW, 480 eV, dipole correction) relaxed up to 6 Å on each side of the interface, and the same atoms of each slab alone, for up to three pairs of endings. The values are those of the pair with the highest work of separation less the cost of its two cuts, which is the potential's less what the bare slabs gain in DFT. That pair's bare film is then compared, by its shape, with a table, made once beforehand, of the substrates that this library's calculations relaxed for the same cut of its face. Here the most like of them lies clearly above the lowest in a cell that tiles this one, of those with no more paired anions. So the film is also started from that lowest slab, strained to fit, and relaxed and run in the same way as the search's. It ends 0.17 J/m² lower, so the work of separation, the film's bare levels and the dipole are that film's. The field that carries the film's band edges to the interface in the joined cell is still fitted with the search's own film. Band edges are those of the unstrained bulk crystals in HSE06, plus any spin–orbit shift, lined up by the atoms' potentials in each slab's middle, and followed to the interface along any field there. The spin–orbit shifts of Ca₂Ge are from r²SCAN in VASP.", "check_against_measurements": {"summary": "The valence offsets were compared with published measurements on 103 pairs, whatever face was measured, and the conduction offsets on 40, many of them derived from measured gaps. They were 0.91 and 0.93 eV off (root mean square). Half of the valence offsets were within 0.38 eV, but 19 missed by over 1 eV, and the worst by 3.9 eV. Sorted afterwards, those with a face that is said to be made neutral by a partly filled plane, or with a warning of a field, did no better than predicting no change, and those with a gap of over 6 eV were about 1.2 eV off. The work and the dipole are unchecked. About a fifth of the library was added after this comparison: most of its magnets, ordered alloys and semimetals, every crystal of over 24 atoms, and those with Pr, Nd or a noble gas.", "properties": {"valence offset": {"bar": "missed, with a mean error in a change of 0.92 eV, against a bar of 0.35 and 1.76 for predicting no change", "least_change_taken_as_resolved": "0.95 eV"}, "conduction offset": {"bar": "missed, with a mean error in a change of 0.70 eV, against a bar of 0.35 and 1.42 for predicting no change", "least_change_taken_as_resolved": "0.95 eV"}}}, "known_limit": "Our DFT code often warns that a k-mesh, which is shifted off Γ, lacks the crystal's symmetry. For 107 bulk crystals with that warning, the HSE06 gaps were within 0.1 eV of VASP's. Its effect on the slabs is untested.", "warnings": ["Nothing tests how far the two crystals would react in time, or whether this interface could be grown. Other faces, endings or oxygen contents can give very different values."], "caution": "Some of these results are doubtful; see the notes after them.", "substrate": {"formula": "Ca2Ge", "space_group": "Pnma", "lattice_lengths_A": [7.615, 4.823, 8.999], "face": "(100)", "cells_in_the_ending": 1, "outer_planes_before_relaxing": "Ca, Ca at 1.0 Å, Ge₂ at 1.8 Å, Ca at 2.5 Å (the cut goes through a plane of Ca₂, and leaves it partly filled, with Ca)", "on_the_relaxed_bare_face": "each element's outermost atom lies at a depth of 0.0 Å for Ca and 1.1 Å for Ge", "hse06_gap_eV": 0.69, "r2scan_rvv10_gap_without_spin_orbit_coupling_eV": 0.56, "spin_orbit_coupling_included": true, "bare_ionisation_energy_eV": 2.42, "bare_electron_affinity_eV": 1.73}, "film": {"formula": "B", "space_group": "R-3m", "lattice_lengths_A": [4.896, 4.896, 12.508], "face": "(10-11)", "cells_in_the_ending": 1, "outer_planes_before_relaxing": "B₂, B₂ at 0.6 Å, B₄ at 1.5 Å, B₂ at 2.4 Å", "note": "The lattice lengths are the unstrained crystal's, and the bare levels the strained film's.", "hse06_gap_eV": 2.05, "r2scan_rvv10_gap_without_spin_orbit_coupling_eV": 1.59, "spin_orbit_coupling_included": false, "bare_ionisation_energy_eV": 5.7, "bare_electron_affinity_eV": 3.64}, "fit": "2 cells of B(10-11) on 1 of Ca₂Ge(100), with [1-210] along [010], in 43.4 Å² and 132 atoms; the film is strained by +2.2% and −1.5% in the plane and +0.1% along its normal", "values": {"valence_offset_eV": -0.77, "conduction_offset_eV": 0.58, "work_of_separation_J_per_m2": 2.33, "shortest_distance_across_A": 2.24, "interface_dipole_eV": 2.5, "alignment": "straddling (type I), with the lower conduction edge in Ca₂Ge and the higher valence edge in Ca₂Ge"}, "standard_errors": {}, "definitions": {"valence_offset_eV": "The film's valence edge less the substrate's.", "conduction_offset_eV": "The film's conduction edge less the substrate's.", "work_of_separation_J_per_m2": "The energy to part the interface into two relaxed slabs, with the film still strained.", "shortest_distance_across_A": "The shortest distance between an atom of the substrate and one of the film.", "interface_dipole_eV": "How far joining raises the film's levels against the substrate's, from where a common vacuum level puts them."}, "search": ["the learned potential PET-MAD, with D3's dispersion, relaxed 32 placings, and has a work of separation of 2.73 J/m² for this one, against its own bare slabs", "Ca₂Ge ends, before relaxing and in one cell of its face, in Ca, Ca at 1.0 Å, Ge₂ at 1.8 Å, Ca at 2.5 Å (the cut goes through a plane of Ca₂, and leaves it partly filled, with Ca)", "B ends, before relaxing and in one cell of its face, in B₂, B₂ at 0.6 Å, B₄ at 1.5 Å, B₂ at 2.4 Å"], "other_endings": [], "bonding": "shortest distance across 2.24 Å (B–Ge, the film's atom first); contacts within 1.17 times their covalent radii and 0.7 Å of both atoms' shortest: B–Ge 4.6 per nm² at 2.24–2.31 Å, B–Ca 41.5 per nm² at 2.36–3.03 Å", "structure": {"cell_A": [[4.823, 0.0, 0.0], [0.0, 8.999, 0.0], [0.0, 0.0, 50.4]], "symbols": "Ca Ca Ge Ge Ca Ca Ca Ca Ge Ge Ca Ca Ca Ca Ge Ge Ca Ca Ca Ca Ge Ge Ca Ca Ca Ca Ge Ge Ca Ca Ca Ca Ge Ge Ca Ca B B B B B B B B B B B B B B B B B B B B B B B B B B B B B B B B B B B B B B B B B B B B B B B B B B B B B B B B B B B B B B B B B B B B B B B B B B B B B B B B B B B B B B B B B B B B B B B B", "substrate_atoms": 36, "positions_from_the_learned_potential_A": [[1.2, 7.31, 6.67], [1.2, 3.65, 7.15], [3.61, 5.56, 7.77], [1.21, 0.96, 8.24], [3.62, 8.48, 8.87], [3.62, 2.9, 9.75], [1.21, 6.12, 10.12], [1.21, 0.69, 11.21], [3.62, 8.07, 11.86], [1.21, 3.57, 11.91], [3.62, 5.19, 12.62], [3.62, 1.6, 13.65], [1.21, 7.39, 13.93], [1.21, 3.81, 14.97], [3.62, 5.43, 15.67], [1.21, 0.93, 15.72], [3.62, 8.31, 16.42], [3.62, 2.89, 17.46], [1.21, 6.1, 17.74], [1.21, 0.69, 18.77], [3.62, 8.07, 19.48], [1.21, 3.57, 19.53], [3.62, 5.19, 20.23], [3.62, 1.6, 21.27], [1.21, 7.39, 21.55], [1.21, 3.81, 22.58], [3.62, 5.43, 23.28], [1.21, 0.95, 23.46], [3.62, 8.32, 24.09], [3.62, 2.71, 24.77], [1.21, 6.03, 25.31], [1.21, 0.05, 27.33], [3.62, 7.6, 26.9], [1.21, 3.29, 26.87], [3.62, 4.92, 27.78], [3.62, 1.79, 27.97], [1.21, 3.8, 43.73], [1.21, 2.2, 43.68], [4.5, 2.99, 43.3], [2.73, 2.99, 43.3], [0.32, 4.5, 42.44], [2.09, 4.5, 42.43], [2.08, 1.53, 42.38], [0.33, 1.53, 42.38], [2.64, 3.03, 41.51], [4.6, 3.03, 41.51], [1.21, 3.97, 41.02], [1.21, 2.17, 40.95], [3.62, 2.46, 39.9], [3.62, 0.64, 39.82], [2.19, 1.58, 39.33], [0.23, 1.58, 39.33], [2.75, 3.11, 38.48], [4.49, 3.1, 38.48], [2.08, 4.66, 38.4], [0.34, 4.65, 38.4], [0.23, 1.68, 37.55], [2.19, 1.68, 37.55], [3.62, 2.61, 37.04], [3.62, 0.78, 36.97], [1.21, 1.08, 35.89], [3.62, 3.76, 35.82], [2.19, 4.69, 35.31], [0.23, 4.69, 35.31], [0.34, 1.72, 34.46], [2.08, 1.71, 34.46], [4.49, 3.27, 34.38], [2.75, 3.26, 34.38], [0.23, 4.78, 33.53], [2.19, 4.79, 33.53], [1.21, 1.22, 33.05], [3.62, 3.91, 32.97], [1.21, 4.2, 31.92], [1.21, 2.37, 31.84], [4.62, 3.32, 31.38], [2.63, 3.32, 31.38], [0.35, 4.83, 30.46], [2.07, 4.82, 30.46], [2.09, 1.86, 30.41], [0.34, 1.85, 30.41], [2.7, 3.38, 29.66], [4.54, 3.37, 29.66], [1.21, 4.2, 29.02], [1.21, 2.5, 28.99], [3.62, 8.3, 43.73], [3.62, 6.7, 43.68], [2.09, 7.49, 43.3], [0.32, 7.49, 43.3], [2.73, 9.0, 42.44], [4.5, 9.0, 42.43], [4.49, 6.03, 42.38], [2.75, 6.03, 42.38], [0.23, 7.53, 41.51], [2.19, 7.53, 41.51], [3.62, 8.47, 41.02], [3.62, 6.67, 40.95], [1.21, 6.96, 39.9], [1.21, 5.14, 39.82], [4.6, 6.08, 39.33], [2.64, 6.08, 39.33], [0.34, 7.61, 38.48], [2.08, 7.6, 38.48], [4.49, 0.16, 38.4], [2.75, 0.15, 38.4], [2.64, 6.18, 37.55], [4.6, 6.18, 37.55], [1.21, 7.11, 37.04], [1.21, 5.28, 36.97], [3.62, 5.58, 35.89], [1.21, 8.26, 35.82], [4.6, 0.19, 35.31], [2.64, 0.19, 35.31], [2.75, 6.21, 34.46], [4.49, 6.21, 34.46], [2.08, 7.77, 34.38], [0.34, 7.76, 34.38], [2.64, 0.29, 33.53], [4.6, 0.29, 33.53], [3.62, 5.73, 33.05], [1.21, 8.41, 32.96], [3.62, 8.69, 31.9], [3.62, 6.87, 31.83], [2.2, 7.82, 31.35], [0.22, 7.82, 31.35], [2.76, 0.32, 30.44], [4.48, 0.31, 30.44], [4.49, 6.35, 30.4], [2.75, 6.35, 30.4], [0.31, 7.84, 29.61], [2.1, 7.84, 29.61], [3.62, 8.63, 29.03], [3.62, 7.02, 29.03]], "relaxed_positions_A": [[1.2, 7.31, 6.67], [1.2, 3.65, 7.15], [3.61, 5.56, 7.77], [1.21, 0.96, 8.24], [3.62, 8.48, 8.87], [3.62, 2.9, 9.75], [1.21, 6.12, 10.12], [1.21, 0.69, 11.21], [3.62, 8.07, 11.86], [1.21, 3.57, 11.91], [3.62, 5.19, 12.62], [3.62, 1.6, 13.65], [1.21, 7.39, 13.93], [1.21, 3.81, 14.97], [3.62, 5.43, 15.67], [1.21, 0.93, 15.72], [3.62, 8.31, 16.42], [3.62, 2.89, 17.46], [1.21, 6.1, 17.74], [1.21, 0.69, 18.77], [3.62, 8.07, 19.48], [1.21, 3.57, 19.53], [3.62, 5.19, 20.23], [3.62, 1.6, 21.27], [1.21, 7.39, 21.55], [1.21, 3.81, 22.58], [3.62, 5.43, 23.28], [1.21, 0.95, 23.36], [3.62, 8.32, 24.19], [3.62, 2.68, 24.82], [1.21, 5.96, 25.35], [1.21, -0.02, 27.36], [3.62, 7.49, 26.9], [1.21, 3.18, 26.92], [3.62, 4.91, 27.85], [3.62, 1.8, 28.08], [1.21, 3.87, 43.91], [1.21, 2.27, 43.87], [4.5, 3.06, 43.48], [2.73, 3.06, 43.48], [0.32, 4.57, 42.62], [2.09, 4.57, 42.62], [2.08, 1.6, 42.57], [0.33, 1.6, 42.57], [2.64, 3.1, 41.69], [4.6, 3.1, 41.69], [1.21, 4.04, 41.2], [1.21, 2.24, 41.13], [3.62, 2.53, 40.08], [3.62, 0.71, 40.0], [2.19, 1.65, 39.51], [0.23, 1.65, 39.51], [2.75, 3.18, 38.66], [4.49, 3.17, 38.66], [2.08, 4.73, 38.59], [0.34, 4.72, 38.58], [0.23, 1.75, 37.73], [2.19, 1.75, 37.73], [3.62, 2.68, 37.22], [3.62, 0.85, 37.15], [1.21, 1.15, 36.08], [3.62, 3.83, 36.0], [2.19, 4.76, 35.49], [0.23, 4.76, 35.5], [0.34, 1.78, 34.64], [2.08, 1.78, 34.64], [4.49, 3.34, 34.57], [2.75, 3.33, 34.57], [0.23, 4.85, 33.71], [2.19, 4.85, 33.71], [1.21, 1.29, 33.22], [3.62, 3.99, 33.13], [1.21, 4.24, 32.06], [1.21, 2.42, 31.98], [4.61, 3.39, 31.52], [2.63, 3.39, 31.52], [0.35, 4.87, 30.58], [2.07, 4.87, 30.58], [2.09, 1.9, 30.55], [0.33, 1.9, 30.55], [2.69, 3.41, 29.8], [4.55, 3.41, 29.8], [1.21, 4.23, 29.15], [1.21, 2.54, 29.14], [3.62, 8.37, 43.91], [3.62, 6.77, 43.87], [2.09, 7.56, 43.48], [0.32, 7.56, 43.48], [2.73, 9.07, 42.62], [4.5, 9.07, 42.62], [4.49, 6.1, 42.57], [2.75, 6.1, 42.57], [0.23, 7.6, 41.69], [2.19, 7.6, 41.69], [3.62, 8.54, 41.2], [3.62, 6.74, 41.13], [1.21, 7.03, 40.08], [1.21, 5.2, 40.0], [4.6, 6.15, 39.51], [2.64, 6.15, 39.51], [0.34, 7.67, 38.66], [2.08, 7.67, 38.66], [4.49, 0.23, 38.59], [2.75, 0.22, 38.58], [2.64, 6.24, 37.73], [4.6, 6.24, 37.73], [1.21, 7.18, 37.22], [1.21, 5.35, 37.15], [3.62, 5.65, 36.08], [1.21, 8.33, 36.0], [4.6, 0.26, 35.49], [2.64, 0.26, 35.5], [2.75, 6.28, 34.64], [4.49, 6.28, 34.64], [2.08, 7.84, 34.57], [0.34, 7.83, 34.57], [2.64, 0.35, 33.71], [4.6, 0.35, 33.71], [3.62, 5.79, 33.21], [1.21, 8.49, 33.12], [3.62, 8.72, 32.06], [3.62, 6.91, 31.95], [2.19, 7.89, 31.48], [0.23, 7.89, 31.48], [2.76, 0.36, 30.6], [4.48, 0.36, 30.6], [4.49, 6.41, 30.51], [2.75, 6.41, 30.51], [0.3, 7.9, 29.72], [2.12, 7.9, 29.72], [3.62, 8.71, 29.17], [3.62, 7.07, 29.1]], "largest_force_eV_per_A": 0.066}, "notes_on_the_results": {"warnings": ["Ca₂Ge's bare levels, and so the dipole, are those of its partly filled plane, and may be far from a real surface's. So may the line-up, where the crystals hardly bond.", "The slab of B carries a field, by which its levels are put 0.25 eV lower at the interface than in its middle. The values are less sure for that.", "Alone, the slab of B has states deep in its gap, as a face that isn't fully reconstructed does. Its bare levels, the dipole and the work may therefore be far from a real surface's, and so may the line-up where the crystals hardly bond.", "The joined cell has next to no gap in r²SCAN, so the offsets depend on how the states there are filled.", "Alone, the slab of B has rearranged, moving an atom of B by 1.8 Å. Its bare levels are that slab's, and the work is measured against it.", "The joined cell is the search's own, and wasn't started again from the lower bare film, so it may not be the lowest. A lower one would have a higher work, and could have another line-up and dipole.", "The comparison with measurements had each search's own bare slabs and joined cell, so it doesn't test a work that is found this way."]}, "run_times": ["structure search with the learned potential PET-MAD and D3 (132 atoms): 440 s on 16 vCPUs (AMD EPYC).", "r²SCAN+rVV10 potentials and edges of a bulk crystal in our DFT code, 2 runs (12 atoms): 4 to 6 s each on 16 vCPUs (AMD EPYC).", "HSE06 band edges of a bulk crystal in our DFT code, 2 runs (12 atoms): 7 to 10 s each on 16 vCPUs (AMD EPYC, Intel Xeon).", "r²SCAN+rVV10 relaxation of a slab in our DFT code, 3 runs (36 to 132 atoms): 60 to 489 s each on 16 vCPUs (Intel Xeon).", "r²SCAN+rVV10 single point of a slab in our DFT code, 3 runs (36 to 132 atoms): 61 to 226 s each on 16 vCPUs (Intel Xeon).", "r²SCAN+rVV10 relaxation of the film that starts from the table's slab in our DFT code (96 atoms): 134 s on 16 vCPUs (Intel Xeon).", "r²SCAN+rVV10 single point of the film that starts from the table's slab in our DFT code (96 atoms): 87 s on 16 vCPUs (Intel Xeon).", "HSE06 band edges of Ca₂Ge, at listed points and over the zone, in our DFT code (12 atoms): 16 s on 16 vCPUs (Intel Xeon).", "HSE06 band edges of B, at listed points and over the zone, in our DFT code (12 atoms): 10 s on 16 vCPUs (AMD EPYC)."]}